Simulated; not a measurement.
{"formula": "BaLa2TeO7", "space_group": "P2_1/c", "property": "elastic stiffness", "method": {"name": "r²SCAN, from the stresses under strains of about 1% with the atoms relaxed, at 0 K", "program": "dft", "known_error": "In our tests of r²SCAN on semiconductors and insulators without moments, the bulk modulus was typically 6% from the measured one (167 crystals), and the shear modulus 4%, mostly too high (57)."}, "notes": ["The constants are the independent ones, in Voigt's notation, with x along a and y in the plane of a and b.", "The first three moduli are a polycrystal's, as Hill's means of Reuss's and Voigt's bounds, and they give the sound speeds and the Debye temperature. The hydrostatic bulk modulus is a single crystal's, in the limit of zero pressure. The minimum conductivity is Cahill's estimate of what vibrations alone would carry in the same solid fully disordered, at high temperature, and isn't the crystal's.", "An elastically stable crystal can still have unstable vibrations.", "The values leave out spin–orbit coupling.", "The remaining notes are on the crystal's structure and ground state.", "The gap in r²SCAN is typically 20 to 30% too narrow, by our tests."], "structure": {"cell": {"a": 8.933, "b": 5.83, "c": 12.974, "beta": 105.3}, "sites": [["Ba", "4e", 0.0155, 0.0175, 0.3644], ["La", "4e", 0.302, 0.5117, 0.4186], ["La", "4e", 0.4346, 0.0103, 0.631], ["Te", "4e", 0.2185, 0.0212, 0.1628], ["O", "4e", 0.0019, 0.014, 0.1556], ["O", "4e", 0.1935, 0.2428, 0.0469], ["O", "4e", 0.2043, 0.737, 0.5658], ["O", "4e", 0.2433, 0.2171, 0.758], ["O", "4e", 0.2609, 0.6791, 0.7864], ["O", "4e", 0.4403, 0.0339, 0.1782], ["O", "4e", 0.4949, 0.2364, 0.4931]], "relaxed_in": "r²SCAN", "starting_structure": "a guess, made by putting other elements into another crystal's structure, and relaxing or resizing it with learned potentials"}, "values": {"bulk_modulus_GPa": 93.5, "shear_modulus_GPa": 53.6, "young_modulus_GPa": 135, "poisson_ratio": 0.26, "elastically_stable": true, "elastic_constants_GPa": {"C11": 124, "C12": 59.0, "C13": 64.0, "C22": 181, "C23": 60.5, "C33": 191, "C44": 45.6, "C55": 58.7, "C66": 66.0, "C15": -10.6, "C25": -5.8, "C35": -11.9, "C46": -0.8}, "density_g_per_cm3": 6.67, "hydrostatic_bulk_modulus_GPa": 91.0, "bulk_modulus_bounds_GPa": [91.0, 95.9], "shear_modulus_bounds_GPa": [52.4, 54.9], "universal_anisotropy_index": 0.3, "bulk_over_shear_modulus": 1.74, "young_moduli_along_x_y_z_GPa": [93.0, 147, 152], "linear_compressibilities_along_x_y_z_per_TPa": [5.47, 2.94, 2.58], "longitudinal_sound_speed_km_per_s": 4.97, "transverse_sound_speed_km_per_s": 2.84, "mean_sound_speed_km_per_s": 3.15, "debye_temperature_K": 382, "minimum_lattice_thermal_conductivity_W_per_m_K": 0.98}, "ground_state": {"method": "r²SCAN", "program": "dft", "energy_above_hull_meV_per_atom": 0, "magnetic_order": "none"}, "run_times": {"this_property": ["r²SCAN relaxation in a fixed cell for the elastic constants, 9 runs (44 atoms, 36 k-points): from 35 s (5 steps) to 65 s (6 steps) on 16 vCPUs, summing to 7.4 min."]}}